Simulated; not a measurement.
{"property": "segregation of a dopant, solute or vacancy to a planar fault", "host": "AlN", "host_structure": "zinc-blende", "fault": "intrinsic stacking fault on (1 1 1)", "guest": "C on a site of N, at a charge of −1", "series": ["Guests on sites of N at the intrinsic stacking fault on (1 1 1) in zinc-blende AlN"], "definition": "A segregation energy is that of the cell with the guest at a site, less that with it at the reference, 12.9 Å from the fault's middle. A negative one means that the fault binds the guest. The cell has a uniform background of opposite charge, and no free carriers. The record is for this charge alone, which needn't be the stable one. The fault is polar: in r²SCAN an electron's potential energy steps by +0.516 eV across it, as the height rises towards the cation face. So a negative guest lies 0.516 eV higher anywhere above the fault, until free carriers screen the step. Its energies are shifted to count from the crystal on the other side, with the repeated cell's own field taken out. Every method takes r²SCAN's step, so they agree more than they otherwise would. ", "method": "r²SCAN in VASP 6.6.1, with plane waves and PAW, in a fixed periodic cell of 264 sites, in which the faults lie 28 Å apart and the guest 10.7 Å from its images. The learned potential PET-MAD, which knows no charge, relaxed 24 starts, with the guest or its neighbours pushed off each site. r²SCAN relaxed every atom, from each ideal site, shaken and without symmetry. It took the PAW files N, Al and C, and our own optimiser moved the atoms. Any Bader charges are critic2's, on VASP's grid, and any moments are within the PAW spheres. The plane waves had a cutoff of 500 eV, with Gaussian smearing of 0.01 eV, and energies are taken to zero width. The k-mesh was 2×2×1, shifted off Γ. Each final structure was run with and without spin, unless it had closed shells and a gap of over 0.4 eV, and the lower state kept. HSE06 and PBEsol repeated the main sites as single points on r²SCAN's structures, at 500 and 500 eV. The structures were scaled by 1.002 for PBEsol, which brings the pure host to that functional's own volume. HSE06 began from r²SCAN's spin, at the one k-point (¼, ¼, ¼) and with a coarser grid for the orbitals, and its energies add r²SCAN's change from those to its own mesh and grid. There is no spin–orbit coupling, and no vibration or temperature. Neighbours are listed out to 2.31 Å, or to 1.22 times the nearest one's distance if that is more. The clean fault's and the perfect crystal's values are from smaller cells, with their own meshes and cutoffs. VASP's warning BRMIX is harmless where it comes from starting a charged cell with neutral atoms' densities.", "known_errors": "No segregation energy has been checked against a measurement. Wider or longer cells moved ten guests' energies by 0.003 eV (3%) on average, and at most by 0.019. A search with about three times the starts, and harder shakes, changed one of 32 cases drawn at random by over 0.01 eV: an interstitial H, by 0.08. None of those guests had a lone pair. Any checks and tests that are quoted were made in another program, our DFT code, on like cells. On 33 cases in semiconductors, the two programs' segregation energies differed on average by 0.005 eV (2%) in r²SCAN and 0.004 (2%) in HSE06, and at most by 0.04 of 1.5 eV.", "segregation_energy_on_the_site_nearest_the_fault's_middle_eV": {"r2SCAN": 0.246, "HSE06": 0.248, "PBEsol": 0.248}, "agreement": "The methods agree on the sign. They span 0.002, or 1% of their mean size.", "lowest_site_near_the_fault": {"height_ang": -2.82, "segregation_energy_eV": {"r2SCAN": -0.003, "HSE06": 0.001, "PBEsol": 0.009}}, "sites": [{"height_ang": -0.31, "segregation_energy_eV": {"r2SCAN": 0.246, "HSE06": 0.248, "PBEsol": 0.248}, "r2SCAN": {"without_the_guest": {"stacking": "hexagonal", "neighbours_ang": "4 Al at 1.886"}, "neighbours_ang": "3 Al at 1.884, 1 Al at 1.890", "move_off_the_site_ang": 0.02, "bader_charge_e": -3.0, "gap_on_a_mesh_that_misses_the_band_edges_eV": 2.88}}, {"height_ang": 2.19, "segregation_energy_eV": {"r2SCAN": 0.5, "HSE06": 0.497, "PBEsol": 0.489}, "r2SCAN": {"without_the_guest": {"stacking": "hexagonal", "neighbours_ang": "4 Al at 1.887"}, "neighbours_ang": "3 Al at 1.885, 1 Al at 1.889", "move_off_the_site_ang": 0.02, "bader_charge_e": -2.9, "gap_on_a_mesh_that_misses_the_band_edges_eV": 2.66}}, {"height_ang": -2.82, "segregation_energy_eV": {"r2SCAN": -0.003, "HSE06": 0.001, "PBEsol": 0.009}, "r2SCAN": {"without_the_guest": {"stacking": "cubic", "neighbours_ang": "4 Al at 1.891"}, "neighbours_ang": "3 Al at 1.890, 1 Al at 1.895", "move_off_the_site_ang": 0.02, "bader_charge_e": -3.0, "gap_on_a_mesh_that_misses_the_band_edges_eV": 3.07}}, {"height_ang": 4.71, "segregation_energy_eV": {"r2SCAN": 0.51}, "r2SCAN": {"without_the_guest": {"stacking": "cubic", "neighbours_ang": "3 Al at 1.890, 1 Al at 1.895"}, "neighbours_ang": "4 Al at 1.890", "move_off_the_site_ang": 0.01, "bader_charge_e": -2.9, "gap_on_a_mesh_that_misses_the_band_edges_eV": 2.64}}, {"height_ang": 12.27, "segregation_energy_eV": {"r2SCAN": 0.515}, "r2SCAN": {"without_the_guest": {"stacking": "cubic", "neighbours_ang": "4 Al at 1.891"}, "neighbours_ang": "4 Al at 1.891", "move_off_the_site_ang": 0.01, "bader_charge_e": -2.9, "gap_on_a_mesh_that_misses_the_band_edges_eV": 2.91}}, {"height_ang": -12.9, "role": "the reference", "stands_at_eV": 0.0, "r2SCAN": {"without_the_guest": {"stacking": "cubic", "neighbours_ang": "4 Al at 1.891"}, "neighbours_ang": "4 Al at 1.890", "move_off_the_site_ang": 0.01, "bader_charge_e": -2.9, "gap_on_a_mesh_that_misses_the_band_edges_eV": 3.05}}], "clean_fault_r2SCAN": {"energy_mJ_per_m2": -166, "expansion_along_the_normal_ang": -0.045, "volume_for_each_site_ang3": 10.4}, "perfect_crystal_r2SCAN": {"space_group": "F-43m (216)", "unstrained_cell_to_which_the_indices_refer": {"a_ang": 4.368, "b_ang": 4.368, "c_ang": 4.368, "alpha": 90.0, "beta": 90.0, "gamma": 90.0}, "bulk_modulus_at_fixed_shape_and_sites_GPa": 212, "unstrained_gap_on_its_own_denser_mesh_eV": 3.94}, "structures_r2SCAN": {"about": "The atoms are those nearest the guest, in Å from it, with z along the fault's normal.", "cell_ang": [[9.265, -5.349, 0.0], [0.0, 10.698, 0.0], [0.0, 0.0, 27.693]], "at_a_height_of_-0.31_ang": ["C 0.000 0.000 0.000", "Al 1.546 0.893 0.602", "Al -1.546 0.893 0.602", "Al 0.000 -1.786 0.602", "Al 0.002 0.000 -1.890", "Al -0.001 0.000 3.039", "N 1.571 0.907 2.512", "N -0.001 -1.815 2.513", "N -1.573 0.907 2.513", "N 1.570 2.700 -0.013", "N 3.123 0.009 -0.013", "N -1.553 -2.710 -0.013", "N 1.553 -2.709 -0.013", "N -3.123 0.009 -0.013", "N -1.569 2.700 -0.013", "N -1.557 0.900 -2.566", "N 0.002 -1.800 -2.566", "N 1.560 0.900 -2.566"], "at_the_reference": ["C 0.000 0.000 0.000", "Al 1.544 -0.891 0.626", "Al -1.544 -0.891 0.625", "Al 0.000 1.783 0.625", "Al 0.000 0.000 -1.893", "N 1.557 2.707 0.002", "N 3.123 -0.005 0.002", "N -1.566 -2.702 0.002", "N 1.566 -2.702 0.002", "N -1.557 2.708 0.002", "N -3.124 -0.005 0.002", "N 1.560 0.901 -2.559", "N -1.567 -0.904 2.553", "N 1.566 -0.904 2.553", "N 0.000 -1.801 -2.559", "N 0.000 1.808 2.553", "N -1.560 0.901 -2.559"]}, "run_times": ["r²SCAN relaxation of the perfect crystal, in VASP (2 atoms): 113 s on 16 vCPUs (Intel Xeon).", "r²SCAN relaxation of a fault, with single points of it and of the perfect crystal, in VASP, 2 runs (22 to 40 atoms): 637 to 1,898 s each on 32 vCPUs (AMD EPYC, Intel Xeon).", "a search of a guest's sites and forms on the learned potential PET-MAD (264 atoms): 131 s on 16 vCPUs (Intel Xeon).", "r²SCAN runs of the wide cell without a guest, in VASP, 2 runs (264 atoms): 1,027 to 8,122 s each on 32 vCPUs (AMD EPYC).", "r²SCAN relaxation and single point of a guest at one site, in VASP, 6 runs (264 atoms): 3,783 to 6,973 s each on 32 vCPUs (AMD EPYC, Intel Xeon).", "HSE06 single points on r²SCAN's structures, in VASP, 4 runs (264 atoms): 2,888 to 4,610 s each on 32 vCPUs (AMD EPYC, Intel Xeon).", "PBEsol search for the perfect crystal's volume, in VASP (2 atoms): 26 s on 16 vCPUs (AMD EPYC).", "PBEsol single points on r²SCAN's structures, in VASP, 4 runs (264 atoms): 413 to 599 s each on 32 vCPUs (AMD EPYC, Intel Xeon)."]}